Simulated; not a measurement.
{"material": "amorphous Ge₃₅Sb₇Te₃₁.₉S₂₆.₁", "family": "chalcogenide glasses", "design": {"Ge": 35, "As": 0, "Sb": 7, "Si": 0, "Ga": 0, "chalcogens": {"Te": 55, "S": 45}}, "nominal_atomic_percent": {"Ge": 35, "Sb": 7, "Te": 31.9, "S": 26.1}, "method": "One small cell of this glass, which a learned potential quenched from the melt. r²SCAN-D3 in the DFT code relaxed the atoms without spin, in a cell whose volume the potential had set, and HSE06 was run on the result. A gap lies between a cell's highest filled and lowest empty levels at Γ. The gap without tail states leaves about four orbitals per hundred atoms out of each band. The formation energy is from the elements' crystals, with no correction. The quench is many orders of magnitude faster than any real melt's, and the glass has no hydrogen or pores, so a deposited film may be denser or lighter. This composition may crystallise or unmix when it is really melted. In tests r²SCAN-D3 lowered the potential's resting cells by 20 to 75 meV/atom, so the potential's structures are approximate.", "check_against_measurements": "None of these values has been checked against measurements.", "atoms_in_the_cell": {"Ge": 28, "S": 21, "Sb": 6, "Te": 26}, "shows_crystalline_order": false, "formation_energy_ev_per_atom": -0.087, "r2scan_gap_ev": 0.742, "r2scan_gap_without_tail_states_ev": 1.187, "hse06_gap_ev": 1.078, "hse06_gap_without_tail_states_ev": 1.54, "relaxation": {"converged": true, "steps": 24, "energy_change_ev": -3.611, "largest_force_left_ev_per_angstrom": 0.04}, "structure_from_the_learned_potential": {"cubic_cell_side_angstrom": 13.464, "positions_angstrom": {"Ge": [[3.921, 1.107, 6.455], [13.196, 2.52, 6.185], [0.775, 8.103, 4.172], [10.264, 10.881, 7.36], [0.247, 5.779, 11.964], [7.503, 0.805, 7.975], [11.059, 2.757, 11.52], [9.512, 5.872, 10.554], [8.026, 3.563, 0.702], [12.9, 11.794, 4.952], [0.591, 12.321, 7.125], [1.035, 5.115, 9.003], [3.856, 7.603, 10.542], [7.281, 3.057, 9.312], [2.258, 2.924, 2.53], [7.438, 6.323, 11.872], [5.437, 9.094, 13.111], [3.127, 7.824, 7.205], [9.885, 0.691, 1.071], [8.539, 7.656, 7.086], [0.833, 5.843, 1.982], [6.719, 4.271, 7.084], [3.779, 12.064, 11.413], [8.683, 5.04, 4.223], [6.536, 11.212, 0.419], [4.512, 12.689, 9.082], [6.895, 7.248, 2.164], [8.951, 11.883, 0.326]], "S": [[3.86, 9.155, 8.834], [6.748, 12.389, 8.991], [6.602, 5.396, 3.489], [2.871, 0.8, 1.943], [5.573, 12.817, 12.593], [12.412, 0.134, 3.708], [9.108, 1.957, 12.678], [13.017, 10.444, 12.498], [0.284, 3.678, 1.786], [8.343, 6.813, 0.465], [6.293, 8.2, 11.157], [9.51, 3.806, 9.59], [1.473, 6.818, 0.07], [3.851, 4.09, 1.519], [4.927, 7.482, 1.121], [0.465, 7.04, 10.105], [8.853, 3.971, 6.17], [11.03, 10.585, 5.182], [12.658, 6.988, 3.004], [6.814, 6.481, 7.828], [2.082, 0.049, 11.801]], "Sb": [[10.881, 1.576, 4.969], [7.679, 9.526, 3.61], [10.917, 9.16, 12.48], [12.358, 12.377, 11.104], [4.534, 2.02, 0.303], [1.361, 12.616, 0.53]], "Te": [[5.973, 4.176, 11.511], [1.091, 10.541, 3.345], [12.573, 4.814, 7.234], [5.668, 11.408, 2.843], [11.185, 5.381, 12.652], [10.101, 0.25, 7.596], [6.387, 1.028, 5.582], [2.272, 2.931, 5.165], [2.817, 6.521, 3.749], [4.589, 8.367, 5.12], [2.991, 9.718, 12.355], [10.289, 10.104, 1.659], [0.278, 1.124, 8.341], [4.133, 1.844, 9.002], [12.456, 0.88, 0.099], [7.485, 10.031, 6.598], [3.233, 11.929, 6.744], [3.463, 5.334, 8.015], [9.589, 11.449, 11.225], [9.848, 7.286, 4.81], [10.345, 7.791, 8.984], [6.731, 1.57, 2.007], [1.175, 3.506, 11.097], [0.52, 8.213, 6.762], [13.046, 10.589, 8.806], [10.192, 3.72, 2.562]]}}, "structure_relaxed_by_dft": {"cubic_cell_side_angstrom": 13.464, "positions_angstrom": {"Ge": [[4.475, 1.384, 6.308], [12.918, 2.731, 5.939], [0.757, 8.031, 3.925], [10.816, 11.069, 7.895], [0.335, 5.796, 11.796], [7.809, 0.67, 8.53], [10.734, 2.841, 12.011], [9.694, 5.852, 10.613], [7.847, 3.665, 1.22], [13.074, 11.731, 4.963], [0.917, 12.346, 7.043], [0.949, 5.103, 8.706], [3.429, 7.259, 10.175], [6.894, 3.022, 9.256], [2.015, 2.69, 2.259], [7.584, 6.282, 11.871], [5.64, 8.955, 13.008], [3.023, 7.983, 6.938], [9.288, 0.689, 1.535], [8.452, 7.842, 7.139], [0.907, 5.636, 1.902], [6.689, 4.344, 6.939], [3.675, 11.835, 11.342], [8.856, 5.163, 4.377], [6.489, 11.108, 0.41], [4.624, 12.72, 9.173], [7.142, 7.327, 2.229], [8.823, 11.938, 0.412]], "S": [[3.591, 9.08, 8.789], [6.769, 12.252, 9.377], [6.777, 5.46, 3.567], [2.656, 0.668, 1.532], [5.292, 12.668, 12.734], [12.442, 0.128, 3.852], [8.733, 2.001, 13.093], [13.101, 9.797, 12.204], [0.174, 3.537, 1.293], [8.502, 6.755, 0.422], [6.646, 8.198, 11.142], [9.737, 3.715, 9.978], [1.649, 6.556, 13.372], [3.793, 3.896, 1.637], [5.168, 7.453, 1.118], [0.756, 7.063, 9.936], [8.934, 4.101, 6.336], [11.182, 10.748, 5.615], [12.654, 6.916, 2.715], [6.755, 6.554, 7.734], [1.784, 12.967, 11.459]], "Sb": [[10.681, 1.424, 5.041], [7.929, 9.619, 3.781], [10.743, 9.233, 12.362], [11.658, 0.366, 11.161], [4.556, 1.843, 0.431], [0.714, 11.733, 13.422]], "Te": [[5.984, 4.256, 11.557], [0.963, 10.541, 3.074], [12.412, 5.034, 7.074], [5.681, 11.215, 2.878], [11.364, 6.086, 12.699], [10.482, 0.46, 8.047], [7.084, 0.668, 6.015], [1.839, 2.557, 4.855], [2.888, 6.554, 3.516], [4.416, 8.627, 4.918], [3.155, 9.435, 12.282], [10.249, 10.06, 1.612], [0.348, 1.296, 7.975], [4.331, 1.897, 9.048], [12.267, 0.305, 0.46], [7.476, 10.211, 6.661], [3.619, 12.131, 6.735], [3.344, 5.393, 7.676], [9.62, 11.883, 11.333], [9.972, 7.427, 4.944], [10.342, 7.829, 9.028], [6.637, 1.427, 2.398], [0.891, 3.485, 10.774], [0.505, 8.629, 6.5], [13.35, 10.973, 8.943], [10.245, 3.793, 2.69]]}}, "run_times": ["a learned potential's quench at 0.5 K/ps in LAMMPS, 4 melts to a run, 4 runs (399 to 401 atoms): 8,792 to 9,009 s each on 4 vCPUs (AMD EPYC).", "a learned potential's quench of 6 small cells in LAMMPS (81 atoms): 309 s on 4 vCPUs (AMD EPYC).", "r²SCAN-D3 relaxation, 6 runs (78 to 82 atoms): 78 to 334 s each on 16 vCPUs (AMD EPYC, Intel Xeon).", "r²SCAN-D3 single point, 6 runs (78 to 82 atoms): 8 to 14 s each on 16 vCPUs (AMD EPYC).", "HSE06 single point, 6 runs (78 to 82 atoms): 26 to 42 s each on 16 vCPUs (AMD EPYC)."]}